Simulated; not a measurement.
{"formula": "Fr2AgInF6", "space_group": "Fm-3m", "property": "orbital make-up of the electronic states", "method": {"name": "r²SCAN, with Löwdin's projections of the states", "program": "our DFT code", "known_error": "In our tests on 61 crystals, our DFT code and VASP agreed within 0.05 eV on a centre and 1 point on a share nine times in ten, but another choice of orbitals often changes a share by 10 to 60% of itself, and typically moves a centre by 0.1 eV, or by 0.3 for an early metal's d and 0.7 for a metal's p."}, "notes": ["Our DFT code projects the states on free atoms' orbitals, made orthogonal by Löwdin's method, and our own script averages over energy, so counts and shares are approximate.", "A shell's centre is the mean energy of the middle 80% of its filled states, over all its element's atoms, and its marks are the means around their 10% and 90% points. Its count includes its share of the bonds, so a formally empty shell has one too.", "What a shell has below the lowest energy that is counted, as in the 2s bands of N, O and F, is left out, so its count can be short.", "Energies are from the valence-band top, and states are counted down to −12 eV, or −17 for In 5s. A shell may have gaps between its marks, so its centre is a mean and needn't be a level. Weight in a distant band can pull a mark far out, and the centre too.", "The shares of the highest filled and the lowest empty state are means over any states that are degenerate with them. Those within 0.3 eV can differ, since a flatter band nearby can outweigh that state.", "These states are calculated without spin–orbit coupling, which would split In 5p.", "The remaining notes are on the crystal's structure and ground state.", "Nearly all the compounds of Fr from which the hull is built are copies of like elements' compounds, so a missing competing phase is likelier than usual.", "r²SCAN puts Cu's and Ag's filled d levels too high, so such a compound's gap is typically 1 to 2 eV too narrow, and can close."], "caution": "Some of these results are doubtful; see the notes after them.", "values": {"filled_shells": {"Ag 4d": {"electrons_per_atom": 10.0, "centre_eV": -0.75, "lower_mark_eV": -2.3, "upper_mark_eV": -0.2}, "In 5s": {"electrons_per_atom": 0.5, "centre_eV": -5.94, "lower_mark_eV": -6.0, "upper_mark_eV": -4.6}, "In 5p": {"electrons_per_atom": 0.6, "centre_eV": -4.69, "lower_mark_eV": -5.7, "upper_mark_eV": -3.1}, "F 2p": {"electrons_per_atom": 5.7, "centre_eV": -3.12, "lower_mark_eV": -5.0, "upper_mark_eV": -2.4}}, "shares_within_0.3_eV_of_the_valence_band_top_percent": {"Ag 4d": 80, "F 2p": 18, "the rest": 2}, "shares_within_0.3_eV_of_the_conduction_band_bottom_percent": {"In 5s": 16, "F 2p": 3, "the rest": 80}, "shares_of_the_highest_filled_state_percent": {"Ag 4d": 75, "F 2p": 24, "the rest": 1}, "shares_of_the_lowest_empty_state_percent": {"In 5s": 16, "F 2p": 1, "the rest": 82}}, "structure": {"cell": {"a": 9.139}, "sites": [["Fr", "8c", 0.25, 0.25, 0.25], ["Ag", "4a", 0, 0, 0], ["In", "4b", 0.5, 0.5, 0.5], ["F", "24e", 0.2711, 0, 0]], "relaxed_in": "r²SCAN", "starting_structure": "a guess, made by putting other elements into another crystal's structure, with its cell estimated from like compounds, by learned potentials and a fit to DFT's volumes"}, "ground_state": {"method": "r²SCAN", "program": "our DFT code", "energy_above_hull_meV_per_atom": 0, "magnetic_order": "none"}, "notes_on_the_results": {"notes": ["The rest of the states lies in shells that aren't named, such as most elements' outer s, or in no orbital, as between the atoms. At the conduction-band bottom it is so large that the named shells are a poor description. Most metals' empty p shells aren't projected on, so their neighbours' counts and shares take in part of that weight."]}, "run_times": {"this_property": ["Our DFT code, r²SCAN single point with density of states (10 atoms, 5×5×5 k-mesh, 11×11×11 k-mesh for the density of states): 5 s on 16 vCPUs (AMD EPYC)."]}}